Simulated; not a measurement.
{"property": "nucleation of a metal on a surface: a small cluster, flat against heaped", "metal": "Zn", "atoms": 2, "substrate": "Ru(0001)", "series": ["Zn clusters on Ru(0001), by the number of atoms", "Clusters of 2 atoms on Ru(0001), by the metal", "Clusters of 2 Zn atoms, by the substrate"], "slab": "The slab was cut from the bulk crystal, and its lowest 32 atoms are held. Its cell has 64 atoms.", "method": "Plane-wave PAW DFT, with a dipole correction, a 3×3 k-mesh and 0.15 eV of Gaussian smearing, from which the energies are extrapolated to none. r²SCAN+rVV10 (cutoff 450 eV) chose the structures. RPBE (420 eV) and PBEsol (420 eV) relaxed those again wherever they give a value, with no wider search. Each of these has its own lattice constant, with r²SCAN+rVV10's c/a. In the DFT code each final energy had a search for lower electronic states with collinear spins, which doesn't try every magnetic order. There is no spin–orbit, zero-point or thermal term, and no vibrations were calculated. The free atom is in each method's lowest state, which needn't be the real atom's.", "search": "The learned potentials PET-MAD-S v1.6.0 and PET-OMat-S v1.0.0 (with D3) relaxed 200 random, grown and altered starts, and any that split or came within 4.3 Å of its periodic image was dropped. r²SCAN+rVV10 at 450 eV on a 2×2 k-mesh shifted off Γ began to relax 12 of their low structures, and went on with 7, of which 5 had the full settings. A potential also chose some of the relaxations' steps, but every structure here ends on DFT's own forces (at most 0.06 eV/Å, or 0.08 in the other relaxed methods).", "definitions": "A cluster is heaped if an atom sits on top of others, or stands over 1.2 Å above one and clearly further from the slab, so an upright one counts. Any other is called flat, and can be tilted, puckered or even three-dimensional. Either may be a saddle. One under which a bond of the slab has parted counts apart, as reacted. Reactions, alloying and defects weren't searched for. But for their difference, the energies are of the lower of flat and heaped, and a positive binding is a gain.", "known_errors": "This method missed our own marks against measurements. In r²SCAN+rVV10, dimers' binding on metals had a median error of 47% (0.09 eV; always guessing the measured median gives 34%), too strong in 6 of 14, with the right sign in 10 of 11 changes over 0.1 eV. Lone atoms' binding, nearly all on metals, had a median error of 26% (0.53 eV; always guessing the measured median gives 15%), too strong in 21 of 26, with the right sign in 48 of 62 changes over 0.1 eV. Whether the flat cluster of six is the lower gave the observed wetting in 50 of 59 pairs, and wrongly said 'wets' in 9 and 'does not wet' in 0, while guessing that metals alone are wetted gets 50. No nitride, silica or passivated face was among these. A search of twice the effort from another seed, on 25 random pairs of this sort, ended over 0.1 eV lower for 8 of 129 structures and as much higher for 1 (by at most 1.2 eV, or 11% of that one's binding against free atoms). It found 6 forms that the first hadn't, and missed 3. With a denser mesh (and a metal one layer thicker) or a wider sheet, the binding per atom of 12 clusters of four against free atoms moved by at most 0.09 eV (2%). Heaped less flat moved by at most 0.11 eV (10% of its mean size), but for one case whose new search missed the lowest heap, by 2.0 eV.", "doubts": ["Some of these results are doubtful; see the notes after them."], "energies_eV": {"heaped less flat, for the whole cluster (positive if flat is lower)": {"r²SCAN+rVV10": 1.42, "RPBE": 0.86, "PBEsol": 1.36}, "binding per atom, against lone adatoms": {"r²SCAN+rVV10": 0.01, "RPBE": -0.02, "PBEsol": 0.01}, "binding of the last atom, against a lone adatom": {"r²SCAN+rVV10": 0.02, "RPBE": -0.04, "PBEsol": 0.01}, "energy per atom over the bulk metal": {"r²SCAN+rVV10": -0.39, "RPBE": -0.47, "PBEsol": -0.4}, "binding per atom, against free atoms": {"r²SCAN+rVV10": 2.08, "RPBE": 1.21, "PBEsol": 1.98}}, "agreement_on_the_sign": {"heaped less flat, for the whole cluster (positive if flat is lower)": "all 3 methods agree", "binding per atom, against lone adatoms": "too close to tell, as a value is within 0.04 eV of zero"}, "structures_in_r²SCAN+rVV10": {"surface_cell_ang": [[10.79, 0.0], [5.39, 9.34]], "flat": {"shape": "a line", "raised_atoms": 0, "distances_between_neighbours_ang": [2.73], "each_atom's_nearest_in_the_slab_ang": ["Ru 2.52, Ru 2.53, Ru 2.59", "Ru 2.52, Ru 2.53, Ru 2.59"], "heights_over_the_clean_slab's_highest_atom_but_H_ang": [1.98, 1.98], "largest_move_of_a_slab_atom_but_H_ang": 0.07, "bader_charge_e": 0.38, "atoms'_Hirshfeld_moments_muB": [0.0, 0.0], "moment_of_the_cell_muB": 0.0, "work_function_eV": 4.55, "binding_within_the_cluster_lifted_off_and_frozen_eV": 0.06, "binding_of_that_frozen_cluster_to_the_slab_eV": 4.1, "distance_to_its_periodic_image_ang": 8.1, "atoms_from_its_middle_ang": ["Zn -1.37 0.00 0.00", "Zn 1.37 0.00 0.00"], "nearest_slab_atoms_ang": ["Ru 0.00 -0.78 -1.97", "Ru 2.75 -0.76 -1.97", "Ru -2.76 -0.76 -1.97", "Ru -1.36 1.68 -1.97", "Ru 1.35 1.68 -1.97"]}, "heaped": {"shape": "a line", "raised_atoms": 1, "distances_between_neighbours_ang": [2.46], "each_atom's_nearest_in_the_slab_ang": ["Ru 4.70", "Ru 2.55, Ru 2.55, Ru 2.55"], "heights_over_the_clean_slab's_highest_atom_but_H_ang": [4.44, 1.98], "largest_move_of_a_slab_atom_but_H_ang": 0.06, "bader_charge_e": 0.33, "atoms'_Hirshfeld_moments_muB": [0.0, 0.0], "moment_of_the_cell_muB": 0.0, "work_function_eV": 4.12, "binding_within_the_cluster_lifted_off_and_frozen_eV": -0.07, "binding_of_that_frozen_cluster_to_the_slab_eV": 2.82, "distance_to_its_periodic_image_ang": 10.8, "atoms_from_its_middle_ang": ["Zn -0.02 0.02 1.23", "Zn 0.02 -0.02 -1.23"], "nearest_slab_atoms_ang": ["Ru 1.41 -0.83 -3.20", "Ru -1.38 -0.83 -3.20", "Ru 0.02 1.59 -3.20"]}}, "lone_adatom": {"binding_against_the_free_atom_eV": {"r²SCAN+rVV10": 2.07, "RPBE": 1.23, "PBEsol": 1.98}, "in_r²SCAN+rVV10": {"each_atom's_nearest_in_the_slab_ang": ["Ru 2.54, Ru 2.54, Ru 2.54"], "heights_over_the_clean_slab's_highest_atom_but_H_ang": [1.97], "largest_move_of_a_slab_atom_but_H_ang": 0.06, "bader_charge_e": 0.22, "atoms'_Hirshfeld_moments_muB": [0.0], "moment_of_the_cell_muB": 0.0, "work_function_eV": 4.77}}, "free_atom's_unpaired_electrons": {"r²SCAN+rVV10": 0.0, "RPBE": 0.0, "PBEsol": 0.0}, "bulk_metal_cohesive_energy_eV": {"r²SCAN+rVV10": 1.69, "RPBE": 0.74, "PBEsol": 1.58}, "clean_slab_in_r²SCAN+rVV10": {"work_function_eV": 5.15}, "notes_on_the_results": {"doubts": ["The program questioned the state or energy of the lone adatom in r²SCAN+rVV10 (unconfirmed_nonmagnetic_state), the flat cluster in r²SCAN+rVV10 (unconfirmed_nonmagnetic_state) and the heaped cluster in r²SCAN+rVV10 (unconfirmed_nonmagnetic_state)."]}, "run_times": ["search for a cluster's structures on the learned potential PET-MAD-S v1.6.0, 2 runs (65 to 66 atoms): 94 to 183 s each on 8 vCPUs (AMD EPYC, Intel Xeon).", "search for a cluster's structures on the learned potential PET-OMat-S v1.0.0, 2 runs (65 to 66 atoms): 60 to 188 s each on 8 vCPUs (AMD EPYC, Intel Xeon).", "r²SCAN+rVV10 points of a first look at a cluster (first steps chosen on PET-MAD-S v1.6.0, corrected to them), in the DFT code, 7 runs (65 to 66 atoms): 68 to 198 s each on 8 vCPUs (AMD EPYC, AMD EPYC 9755, Intel Xeon).", "r²SCAN+rVV10 points of a first look at a cluster (first steps chosen on PET-OMat-S v1.0.0, corrected to them), in the DFT code, 7 runs (66 atoms): 72 to 95 s each on 8 vCPUs (AMD EPYC, Intel Xeon).", "r²SCAN+rVV10 points that relax a cluster, with the search for lower states (first steps chosen on PET-OMat-S v1.0.0, corrected to them), in the DFT code, 3 runs (66 atoms): 1,171 to 1,995 s each on 16 vCPUs (AMD EPYC, Intel Xeon).", "r²SCAN+rVV10 points that relax a cluster, with the search for lower states (first steps chosen on PET-MAD-S v1.6.0, corrected to them), in the DFT code, 4 runs (65 to 66 atoms): 1,096 to 1,809 s each on 16 vCPUs (AMD EPYC, Intel Xeon, Intel Xeon 6975P-C).", "RPBE points that relax a cluster, with the search for lower states (first steps chosen on PET-OMat-S v1.0.0, corrected to them), in the DFT code (66 atoms): 470 s on 16 vCPUs (Intel Xeon).", "PBEsol points that relax a cluster, with the search for lower states (first steps chosen on PET-OMat-S v1.0.0, corrected to them), in the DFT code (66 atoms): 494 s on 16 vCPUs (Intel Xeon Platinum 8488C).", "r²SCAN+rVV10 single points of a cluster lifted off its slab, with the search for lower states, in the DFT code, 2 runs (2 atoms): 44 to 67 s each on 8 vCPUs (AMD EPYC 9755, Intel Xeon).", "RPBE points that relax a cluster, with the search for lower states (first steps chosen on PET-MAD-S v1.6.0, corrected to them), in the DFT code, 2 runs (65 to 66 atoms): 242 to 425 s each on 16 vCPUs (AMD EPYC, Intel Xeon).", "PBEsol points that relax a cluster, with the search for lower states (first steps chosen on PET-MAD-S v1.6.0, corrected to them), in the DFT code, 2 runs (65 to 66 atoms): 200 to 276 s each on 16 vCPUs (AMD EPYC, Intel Xeon).", "r²SCAN+rVV10 relaxation of a bulk metal in the DFT code, 2 runs (2 atoms): 10 to 12 s each on 8 vCPUs (AMD EPYC).", "r²SCAN+rVV10 relaxation of a clean slab (64 atoms): 989 s on 16 vCPUs (AMD EPYC).", "test of whether clusters break a slab's bonds, on the learned potential PET-MAD-S v1.6.0 (68 atoms): 131 s on 4 vCPUs (Intel Xeon).", "test of whether clusters break a slab's bonds, on the learned potential PET-OMat-S v1.0.0 (68 atoms): 45 s on 4 vCPUs (Intel Xeon).", "RPBE relaxation of a bulk metal in the DFT code, 2 runs (2 atoms): 8 s each on 8 vCPUs (AMD EPYC).", "RPBE relaxation of a clean slab, 2 runs (64 atoms): 16 to 204 s each on 16 vCPUs (AMD EPYC).", "PBEsol relaxation of a bulk metal in the DFT code, 2 runs (2 atoms): 8 s each on 8 vCPUs (AMD EPYC).", "PBEsol relaxation of a clean slab, 2 runs (64 atoms): 16 to 181 s each on 16 vCPUs (AMD EPYC).", "r²SCAN+rVV10 single point of a clean slab, with the search for lower states, in the DFT code (64 atoms): 909 s on 16 vCPUs (AMD EPYC).", "r²SCAN+rVV10 states of a free atom in the DFT code (1 atoms): 23 s on 8 vCPUs (AMD EPYC).", "RPBE single point of a clean slab, with the search for lower states, in the DFT code (64 atoms): 220 s on 16 vCPUs (AMD EPYC).", "RPBE states of a free atom in the DFT code (1 atoms): 7 s on 8 vCPUs (AMD EPYC).", "PBEsol single point of a clean slab, with the search for lower states, in the DFT code (64 atoms): 203 s on 16 vCPUs (AMD EPYC).", "PBEsol states of a free atom in the DFT code (1 atoms): 11 s on 8 vCPUs (AMD EPYC)."]}